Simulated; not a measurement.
{"material": "Fd-3m Bi₂Ru₂O₇(111) on P6₃/m Si₃N₄(0001)", "family": "metals on semiconductors and insulators", "design": {"substrate": "Si3N4", "film": "Bi2Ru2O7", "fit": 1}, "method": "One abrupt interface between two stoichiometric slabs in vacuum, at 0 K, with the film strained to the substrate. Indices are on the axes of each space group's standard setting. Each crystal was relaxed beforehand in r²SCAN+rVV10 in VASP. The learned potential PET-MAD ranked its faces and endings, and with D3 chose the arrangement, and but for magnetic metals and some other magnets set the film's thinning and inner displacements and each slab's far face, which DFT holds as they are. r²SCAN+rVV10 in our DFT code (PAW, 480 eV, dipole correction) relaxed up to 6 Å on each side of the interface, and the same atoms of each slab alone, for up to three pairs of endings. The values are those of the pair with the highest work of separation less the cost of its two cuts, which is the potential's less what the bare slabs gain in DFT. Band edges are those of the unstrained bulk crystals in HSE06, plus any spin–orbit shift from r²SCAN in VASP, lined up by the atoms' potentials in each slab's middle, and followed to the interface along any field there.", "check_against_measurements": {"summary": "The barriers were compared with published measurements on 249 pairs, whatever face was measured and with a pair's two barriers related by its measured gap, and were 0.45 eV off for electrons and 0.53 for holes (root mean square), with the largest misses on wide gaps. Their differences between two substrates under one metal beat predicting none, though for electrons only narrowly without the gaps of over 5 eV, but those between two metals on one substrate didn't: they were 0.44 eV off against 0.38, though 70% of those measured at 0.2 eV or more had the right sign. The works were compared with those of 62 pairs, mostly from liquid drops on ceramics or glass and then raised by 28% (the median by which the solid metals' calculated surface energies exceed their liquids' measured surface tensions), and were 0.76 J/m² too high on average, most of all on nitrides, SiC and diamond, and their differences were worse than predicting none (1.04 against 0.54 J/m²). The dipole is unchecked. Where two metals' barriers were calculated to differ by 0.65 eV or more, the measured difference was typically a third of that, so a ranking of metals is the calculation's, and may not hold in real contacts. The 25 electron barriers that were calculated at 0.6 eV or less, with 1.5 eV or more for holes, were 0.5 eV too low on average. About a fifth of the library was added after this comparison: most of its magnets, ordered alloys and semimetals, every crystal of over 24 atoms, and those with Pr, Nd or a noble gas. Eleven electron barriers with those metals, seven of them Cr's, were then 0.77 eV off, or 0.43 without Cr on BN, which was 2.2 eV too low. Three more were stopped unfinished.", "properties": {"electron barrier": {"bar": "missed, with an error in a change of substrate of 0.63 eV, against a bar of 0.40 and 1.31 for predicting no change", "least_change_taken_as_resolved": "0.65 eV"}, "hole barrier": {"bar": "missed, with an error in a change of substrate of 0.80 eV, against a bar of 0.40 and 1.71 for predicting no change", "least_change_taken_as_resolved": "0.8 eV"}}, "failed": {"a barrier's change between two metals on one substrate": "an error of 0.44 eV, against a bar of 0.40 and 0.38 for predicting no change", "work of separation": "an error in a change of 1.04 J/m², against a bar of 0.45 and 0.54 for predicting no change"}}, "known_limit": "Against measurements of liquid metals on crystals with a gap, this method's works of separation did worse than predicting no change. They are those of ideal, clean faces, and can be many times the measured ones, above all on diamond, SiC and nitrides.", "warnings": ["Nothing tests how far the two crystals would react in time, or whether this interface could be grown. Other faces, endings or oxygen contents can give very different values."], "caution": "Some of these results are doubtful; see the notes after them.", "substrate": {"formula": "Si3N4", "space_group": "P6_3/m", "lattice_lengths_A": [7.597, 7.597, 2.903], "face": "(0001)", "cells_in_the_ending": 1, "outer_planes_before_relaxing": "Si₃N₄, Si₃N₄ at 1.5 Å, Si₃N₄ at 2.9 Å", "on_the_relaxed_bare_face": "each element's outermost atom lies at a depth of 0.0 Å for N and 0.5 Å for Si", "hse06_gap_eV": 5.79, "r2scan_rvv10_gap_without_spin_orbit_coupling_eV": 4.97, "spin_orbit_coupling_included": false, "bare_ionisation_energy_eV": 6.82, "bare_electron_affinity_eV": 1.03}, "film": {"formula": "Bi2Ru2O7", "space_group": "Fd-3m", "lattice_lengths_A": [10.266, 10.266, 10.266], "face": "(111)", "cells_in_the_ending": 1, "outer_planes_before_relaxing": "O₄, Bi₃Ru at 1.0 Å, O₄ at 2.0 Å", "on_the_relaxed_bare_face": "each element's outermost atom lies at a depth of 0.0 Å for O, 1.0 Å for Bi and 1.1 Å for Ru", "note": "The lattice lengths are the unstrained crystal's, and the bare levels the strained film's.", "bare_work_function_eV": 5.4}, "fit": "1 cell of Bi₂Ru₂O₇(111) on 1 of Si₃N₄(0001), with [1-10] along [11-20], in 50.0 Å² and 135 atoms; the film is strained by +4.7% and +4.7% in the plane and −2.4% along its normal", "values": {"electron_barrier_eV": 5.06, "hole_barrier_eV": 0.73, "work_of_separation_J_per_m2": 3.45, "shortest_distance_across_A": 1.65, "interface_dipole_eV": -0.68}, "standard_errors": {}, "definitions": {"electron_barrier_eV": "The substrate's conduction edge less the Fermi level.", "hole_barrier_eV": "The Fermi level less the substrate's valence edge.", "work_of_separation_J_per_m2": "The energy to part the interface into two relaxed slabs, with the film still strained.", "shortest_distance_across_A": "The shortest distance between an atom of the substrate and one of the film.", "interface_dipole_eV": "How far joining raises the film's levels against the substrate's, from where a common vacuum level puts them."}, "search": ["the learned potential PET-MAD, with D3's dispersion, relaxed 64 placings of 2 pairs of endings, and has a work of separation of 3.53 J/m² for this one", "Si₃N₄ ends, before relaxing and in one cell of its face, in Si₃N₄, Si₃N₄ at 1.5 Å, Si₃N₄ at 2.9 Å", "Bi₂Ru₂O₇ ends, before relaxing and in one cell of its face, in O₄, Bi₃Ru at 1.0 Å, O₄ at 2.0 Å"], "other_endings": ["in the same DFT with Bi₂Ru₂O₇ ending in O₃, BiRu₃ at 0.5 Å, O₃ at 0.9 Å, O₄ at 2.5 Å, which ranks 0.57 J/m² behind: electron barrier 4.46 eV, hole barrier 1.33 eV, dipole −1.66 eV and work of separation 2.87 J/m², with a bare work function of 3.83 eV for Bi₂Ru₂O₇ and O–Si nearest across (its joined cell's furthest atom, of O, moved 0.41 Å; less sure, for a slab that may have changed form)"], "bonding": "shortest distance across 1.65 Å (O–Si, the film's atom first); contacts within 1.17 times their covalent radii and 0.7 Å of both atoms' shortest: O–Si 6.0 per nm² at 1.65 Å, Bi–N 6.0 per nm² at 2.23–2.25 Å", "structure": {"cell_A": [[7.597, 0.0, 0.0], [-3.799, 6.579, 0.0], [0.0, 0.0, 43.2]], "symbols": "Si Si Si N N N N Si Si Si N N N N Si Si Si N N N N Si Si Si N N N N Si Si Si N N N N Si Si Si N N N N Si Si Si N N N N Si Si Si N N N N Si Si Si N N N N Si Si Si N N N N Si Si Si N N N N Si Si Si N N N N Si Si Si N N N N O O O Bi Ru Ru Ru O O O O O O O Bi Bi Bi Ru O O O O O O O Bi Ru Ru Ru O O O O O O O Bi Bi Bi Ru O O O O", "substrate_atoms": 91, "positions_from_the_learned_potential_A": [[0.04, 2.71, 7.52], [-1.48, 5.19, 7.53], [1.43, 5.27, 7.52], [-0.0, 4.39, 7.06], [1.41, 1.93, 7.26], [4.76, 4.4, 7.25], [5.22, 0.26, 7.25], [3.98, 3.91, 8.66], [5.19, 1.18, 8.66], [2.23, 1.5, 8.66], [3.8, 2.19, 8.71], [2.34, 4.55, 8.75], [-1.04, 2.27, 8.75], [-1.32, 6.34, 8.76], [-0.19, 2.65, 10.23], [-1.41, 5.41, 10.23], [1.59, 5.1, 10.23], [-0.0, 4.39, 10.17], [1.38, 1.91, 10.18], [4.76, 4.43, 10.18], [5.25, 0.24, 10.18], [4.01, 3.91, 11.64], [5.18, 1.16, 11.64], [2.21, 1.52, 11.64], [3.8, 2.19, 11.64], [2.42, 4.6, 11.65], [-1.02, 2.19, 11.65], [-1.39, 6.37, 11.65], [-0.22, 2.67, 13.09], [-1.38, 5.43, 13.09], [1.59, 5.06, 13.09], [-0.0, 4.39, 13.09], [1.37, 1.97, 13.09], [4.82, 4.41, 13.09], [5.2, 0.2, 13.09], [4.01, 3.91, 14.55], [5.18, 1.15, 14.55], [2.21, 1.52, 14.55], [3.8, 2.19, 14.55], [2.43, 4.61, 14.55], [-1.02, 2.17, 14.55], [-1.41, 6.38, 14.55], [-0.22, 2.67, 16.0], [-1.38, 5.43, 16.0], [1.59, 5.06, 16.0], [-0.0, 4.39, 16.0], [1.37, 1.97, 16.0], [4.82, 4.41, 16.0], [5.2, 0.2, 16.0], [4.01, 3.91, 17.45], [5.18, 1.15, 17.45], [2.21, 1.52, 17.45], [3.8, 2.19, 17.45], [2.43, 4.61, 17.45], [-1.02, 2.17, 17.45], [-1.41, 6.38, 17.45], [-0.22, 2.67, 18.9], [-1.38, 5.43, 18.9], [1.59, 5.06, 18.9], [-0.0, 4.39, 18.9], [1.37, 1.97, 18.9], [4.82, 4.41, 18.9], [5.2, 0.2, 18.9], [4.01, 3.91, 20.36], [5.18, 1.15, 20.36], [2.21, 1.52, 20.36], [3.8, 2.19, 20.35], [2.43, 4.61, 20.34], [-1.02, 2.17, 20.34], [-1.41, 6.38, 20.34], [-0.2, 2.67, 21.78], [-1.39, 5.42, 21.79], [1.59, 5.07, 21.78], [-0.0, 4.39, 21.74], [1.38, 1.96, 21.8], [4.81, 4.4, 21.81], [5.2, 0.21, 21.8], [3.99, 3.91, 23.29], [5.18, 1.17, 23.27], [2.22, 1.5, 23.29], [3.8, 2.19, 23.3], [2.4, 4.57, 23.22], [-1.04, 2.21, 23.22], [-1.37, 6.37, 23.22], [-0.15, 2.69, 24.62], [-1.4, 5.36, 24.63], [1.54, 5.11, 24.62], [-0.0, 4.39, 24.52], [1.34, 1.89, 24.68], [4.76, 4.48, 24.69], [5.29, 0.21, 24.66], [2.47, 2.93, 36.14], [5.26, 2.98, 36.12], [3.78, 0.45, 36.07], [-0.3, 4.88, 36.09], [1.92, 1.21, 35.71], [3.81, 4.18, 35.77], [5.68, 1.13, 35.73], [-2.27, 5.69, 35.65], [2.31, 5.7, 35.39], [-0.01, 1.67, 35.35], [2.24, 1.24, 33.82], [5.39, 1.29, 33.83], [3.74, 3.97, 33.86], [-0.07, 4.56, 34.03], [2.04, 5.39, 33.17], [-0.19, 2.23, 33.12], [-1.75, 5.68, 32.81], [3.78, 2.19, 32.89], [-0.02, 0.09, 32.51], [5.34, 2.99, 31.94], [2.39, 3.05, 31.88], [3.7, 0.42, 31.94], [-1.38, 5.2, 30.6], [1.63, 5.3, 30.48], [-0.02, 2.54, 30.53], [7.28, 0.19, 29.95], [-1.9, 3.3, 30.07], [0.04, 6.57, 30.04], [2.05, 3.2, 30.04], [5.37, 1.31, 29.69], [2.44, 1.32, 29.67], [3.83, 3.82, 29.68], [-1.47, 3.77, 28.29], [1.3, 3.38, 28.3], [0.24, 5.96, 28.28], [7.47, 0.06, 27.8], [1.77, 1.38, 26.85], [4.08, 4.38, 26.86], [5.47, 0.88, 26.81], [0.02, 4.37, 27.35], [3.75, 2.25, 26.69], [1.97, 4.69, 26.15], [-1.25, 5.95, 26.16], [-0.73, 2.52, 26.15]], "relaxed_positions_A": [[0.04, 2.71, 7.52], [-1.48, 5.19, 7.53], [1.43, 5.27, 7.52], [-0.0, 4.39, 7.06], [1.41, 1.93, 7.26], [4.76, 4.4, 7.25], [5.22, 0.26, 7.25], [3.98, 3.91, 8.66], [5.19, 1.18, 8.66], [2.23, 1.5, 8.66], [3.8, 2.19, 8.71], [2.34, 4.55, 8.75], [-1.04, 2.27, 8.75], [-1.32, 6.34, 8.76], [-0.19, 2.65, 10.23], [-1.41, 5.41, 10.23], [1.59, 5.1, 10.23], [-0.0, 4.39, 10.17], [1.38, 1.91, 10.18], [4.76, 4.43, 10.18], [5.25, 0.24, 10.18], [4.01, 3.91, 11.64], [5.18, 1.16, 11.64], [2.21, 1.52, 11.64], [3.8, 2.19, 11.64], [2.42, 4.6, 11.65], [-1.02, 2.19, 11.65], [-1.39, 6.37, 11.65], [-0.22, 2.67, 13.09], [-1.38, 5.43, 13.09], [1.59, 5.06, 13.09], [0.0, 4.39, 13.09], [1.37, 1.97, 13.09], [4.82, 4.41, 13.09], [5.2, 0.2, 13.09], [4.01, 3.91, 14.55], [5.18, 1.15, 14.55], [2.21, 1.52, 14.55], [3.8, 2.19, 14.55], [2.43, 4.61, 14.55], [-1.02, 2.17, 14.55], [-1.41, 6.38, 14.55], [-0.22, 2.67, 16.0], [-1.38, 5.43, 16.0], [1.59, 5.06, 16.0], [0.0, 4.39, 16.0], [1.37, 1.97, 16.0], [4.82, 4.41, 16.0], [5.2, 0.2, 16.0], [4.01, 3.91, 17.45], [5.18, 1.15, 17.45], [2.21, 1.52, 17.45], [3.8, 2.19, 17.45], [2.43, 4.61, 17.45], [-1.02, 2.17, 17.45], [-1.41, 6.38, 17.45], [-0.22, 2.67, 18.9], [-1.38, 5.43, 18.9], [1.59, 5.06, 18.9], [0.0, 4.39, 18.9], [1.37, 1.97, 18.9], [4.82, 4.41, 18.9], [5.2, 0.2, 18.9], [4.01, 3.91, 20.36], [5.18, 1.15, 20.35], [2.21, 1.52, 20.36], [3.8, 2.19, 20.36], [2.43, 4.61, 20.35], [-1.02, 2.17, 20.35], [-1.41, 6.38, 20.35], [-0.2, 2.67, 21.79], [-1.39, 5.42, 21.79], [1.59, 5.07, 21.79], [-0.0, 4.39, 21.78], [1.38, 1.96, 21.82], [4.8, 4.41, 21.82], [5.21, 0.21, 21.81], [3.99, 3.91, 23.29], [5.18, 1.17, 23.28], [2.22, 1.5, 23.29], [3.8, 2.19, 23.33], [2.4, 4.57, 23.24], [-1.04, 2.21, 23.23], [-1.37, 6.37, 23.25], [-0.15, 2.67, 24.63], [-1.41, 5.37, 24.64], [1.55, 5.11, 24.63], [-0.0, 4.38, 24.59], [1.34, 1.88, 24.7], [4.75, 4.48, 24.71], [5.3, 0.21, 24.68], [2.49, 2.92, 36.14], [5.29, 2.97, 36.12], [3.81, 0.45, 36.07], [-0.28, 4.87, 36.09], [1.94, 1.2, 35.71], [3.83, 4.17, 35.77], [5.7, 1.13, 35.73], [-2.24, 5.68, 35.65], [2.34, 5.69, 35.39], [0.01, 1.66, 35.35], [2.26, 1.23, 33.82], [5.41, 1.28, 33.83], [3.76, 3.96, 33.86], [-0.05, 4.55, 34.03], [2.06, 5.38, 33.17], [-0.17, 2.22, 33.12], [-1.73, 5.67, 32.81], [3.81, 2.19, 32.89], [-0.0, 0.09, 32.51], [5.37, 2.98, 31.94], [2.41, 3.05, 31.88], [3.73, 0.41, 31.94], [-1.42, 5.22, 30.58], [1.62, 5.3, 30.49], [0.0, 2.59, 30.53], [7.28, 0.14, 29.94], [-1.9, 3.3, 30.08], [0.04, 6.6, 30.04], [2.01, 3.22, 30.04], [5.35, 1.34, 29.68], [2.45, 1.33, 29.68], [3.82, 3.83, 29.7], [-1.44, 3.78, 28.3], [1.3, 3.38, 28.28], [0.26, 5.93, 28.29], [7.46, 0.03, 27.81], [1.76, 1.38, 26.84], [4.09, 4.36, 26.86], [5.47, 0.87, 26.8], [0.02, 4.37, 27.33], [3.75, 2.23, 26.71], [1.99, 4.7, 26.17], [-1.26, 5.95, 26.18], [-0.74, 2.5, 26.17]], "largest_force_eV_per_A": 0.054}, "notes_on_the_results": {"warnings": ["In the joined cell, through much of the slab of Bi₂Ru₂O₇, some distances between neighbours have changed by about 0.3 Å beyond any strain, so it may no longer have the structure that is named."]}, "run_times": ["structure search with the learned potential PET-MAD and D3 (135 atoms): 616 s on 16 vCPUs (AMD EPYC).", "r²SCAN+rVV10 potentials and edges of a bulk crystal in our DFT code (14 atoms): 7 s on 16 vCPUs (AMD EPYC).", "HSE06 band edges of a bulk crystal in our DFT code (14 atoms): 12 s on 16 vCPUs (AMD EPYC).", "r²SCAN+rVV10 relaxation of a slab in our DFT code, 5 runs (44 to 135 atoms): 70 to 764 s each on 16 vCPUs (AMD EPYC, Intel Xeon).", "r²SCAN+rVV10 single point of a slab in our DFT code, 5 runs (44 to 135 atoms): 37 to 546 s each on 16 vCPUs (AMD EPYC, Intel Xeon)."]}